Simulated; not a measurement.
{"step": "AlH(CH3)Cl* → AlH(CH3)* + Cl*", "face": "η₂-CuAl(001)", "method": "r²SCAN+rVV10 single points in two plane-wave PAW programs, our DFT code and VASP 6.6.1 (at 600 eV, mostly on its GW or hard potentials, with real-space projectors and from a rough start in RPBE), on a saddle and the minima on its two sides, as rev-vdW-DF2 made them from a learned potential's path. They share the slab of 115 atoms, the k-mesh and the smearing. Both values are without spin, so that they can be compared. rev-vdW-DF2 found no moment at the saddle, though r²SCAN may have a lower, magnetic state. The minima needn't be the lowest states of the reactants and products, and a star marks what is adsorbed. This tests the programs, and says nothing of the functional's own error.", "bonded": {"before": "Al to 3 Al and 1 Cu; Cl to 1 Al; H to 1 Al", "top": "Al to 3 Al and 1 Cu; Cl to 1 Al; H to 1 Al", "after": "Al to 3 Al and 2 Cu; Cl to 1 Al; H to 1 Al"}, "top_above_the_minimum_before_it_eV": {"our DFT code": 0.424, "VASP": 0.425, "difference": "0.001 eV, 0.2% of their mean size"}, "top_above_the_minimum_after_it_eV": {"our DFT code": 0.355, "VASP": 0.362, "difference": "0.007 eV, 2.0% of their mean size"}, "run_times": ["r²SCAN+rVV10 single point on a slab in our DFT code, with a search for lower electronic states, 3 runs (122 atoms): 263 to 1,135 s each on 16 vCPUs (AMD EPYC, Intel Xeon)."]}